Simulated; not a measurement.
{"formula": "La6CrO12", "space_group": "R-3", "property": "phonon spectrum", "method": {"name": "harmonic phonons by finite displacements in r²SCAN", "program": "Our DFT code for the forces and phonopy 4.13 for the interpolation, with our own scripts for the force constants and sums", "known_error": "In our tests of r²SCAN, 11 of 136 crystals with a measured structure had an imaginary mode, and in 7 crystals whose lowest mode was at 20i to 73i cm⁻¹, VASP's lay within 9 cm⁻¹ of it."}, "notes": ["The force constants are from frozen waves at 4 distinct wavevectors, on a superlattice that is at least 13 Å across.", "The LO–TO splitting is from Born charges and ε∞ found by perturbation theory in our DFT code with r²SCAN.", "The zone's boundary is listed only where a wave doubles the cell.", "The dispersion's lines are in the reciprocal axes of the conventional cell, and run from Γ up to the wave that doubles the primitive cell. A point with * is interpolated, which is least sure for the lowest branches, and can make a real mode imaginary. At ζ = 0 the longitudinal modes have their shift for that direction.", "A negative frequency is an imaginary one.", "Wavevectors q are in the reciprocal axes of the conventional cell. After ≡ comes the shortest equivalent one.", "The remaining notes are on the crystal's structure and ground state.", "The gap in r²SCAN is typically 20 to 30% too narrow, by our tests."], "caution": "Some of these results are doubtful; see the notes after them.", "structure": {"cell": {"a": 10.205, "c": 9.884}, "sites": [["La", "18f", 0.0509, 0.2584, 0.65], ["Cr", "3a", 0, 0, 0], ["O", "18f", 0.0393, 0.2289, 0.4057], ["O", "18f", 0.0405, 0.1695, 0.8962]], "relaxed_in": "r²SCAN", "starting_structure": "a guess, made by putting other elements into a known structure and scaling its cell"}, "values": {"has_imaginary_modes": true, "most_imaginary_frequency_cm-1": -78, "most_imaginary_at": "q = (1/2, 0, 1/2)", "highest_frequency_cm-1": 651, "optical_frequencies_at_gamma_cm-1": [-65, -65, 79, 79, 82, 93, 93, 103, 126, 131, 131, 155, 167, 167, 169, 169, 171, 182, 196, 201, 208, 208, 214, 214, 264, 264, 268, 268, 273, 285, 299, 299, 299, 315, 315, 335, 335, 362, 362, 373, 381, 391, 407, 442, 442, 453, 456, 456, 495, 527, 527, 556, 556, 649], "frequencies_at_zone_boundary_cm-1": {"q = (1/2, 0, 1/2)": [-78, 18, 60, 60, 62, 69, 86, 91, 98, 105, 113, 123, 124, 128, 137, 153, 157, 166, 175, 182, 182, 200, 200, 206, 208, 221, 238, 256, 260, 273, 278, 284, 285, 287, 309, 312, 323, 326, 342, 363, 366, 372, 393, 402, 407, 415, 436, 443, 464, 470, 493, 525, 540, 543, 548, 580, 647], "q = (0, 1/2, 1)": [-55, 7, 57, 69, 72, 82, 90, 90, 104, 108, 111, 117, 120, 134, 141, 144, 160, 162, 169, 174, 183, 189, 194, 200, 207, 232, 248, 253, 257, 271, 273, 278, 280, 294, 307, 309, 310, 336, 346, 350, 352, 378, 390, 396, 405, 434, 441, 443, 466, 469, 508, 519, 532, 549, 550, 594, 646], "q = (0, 0, 3/2) ≡ (0, 1, 1/2)": [-22, 50, 50, 73, 73, 79, 79, 93, 105, 111, 111, 117, 125, 125, 140, 140, 151, 151, 165, 175, 189, 191, 204, 204, 207, 207, 251, 251, 256, 256, 267, 281, 291, 306, 306, 308, 308, 342, 363, 363, 365, 367, 367, 389, 396, 437, 437, 457, 468, 468, 469, 530, 557, 557, 573, 573, 644]}, "dispersion_cm-1": {"(ζ, 0, 0)": {"ζ = 0": [-65, 0, 0, 0, 79, 79, 82, 93, 93, 103, 106, 126, 131, 155, 166, 167, 169, 169, 171, 178, 182, 196, 201, 208, 213, 214, 214, 264, 264, 268, 273, 285, 291, 299, 299, 315, 315, 326, 335, 362, 362, 373, 381, 391, 407, 442, 442, 453, 455, 456, 495, 514, 527, 556, 556, 585, 649], "ζ = 3/4*": [-34, 31, 62, 68, 75, 79, 84, 93, 99, 101, 111, 116, 125, 132, 142, 150, 161, 162, 163, 167, 185, 188, 195, 203, 218, 229, 249, 255, 259, 264, 266, 279, 285, 291, 301, 307, 320, 337, 344, 352, 356, 373, 388, 394, 404, 435, 437, 450, 467, 468, 500, 516, 542, 552, 556, 583, 647], "ζ = 3/2": [-55, 7, 57, 69, 72, 82, 90, 90, 104, 108, 111, 117, 120, 134, 141, 144, 160, 162, 169, 174, 183, 189, 194, 200, 207, 232, 248, 253, 257, 271, 273, 278, 280, 294, 307, 309, 310, 336, 346, 350, 352, 378, 390, 396, 405, 434, 441, 443, 466, 469, 508, 519, 532, 549, 550, 594, 646]}, "(ζ, ζ, 0)": {"ζ = 0": [-65, 0, 0, 0, 79, 79, 82, 93, 93, 103, 106, 126, 131, 155, 166, 167, 169, 169, 171, 178, 182, 196, 201, 208, 213, 214, 214, 264, 264, 268, 273, 285, 291, 299, 299, 315, 315, 326, 335, 362, 362, 373, 381, 391, 407, 442, 442, 453, 455, 456, 495, 514, 527, 556, 556, 585, 649], "ζ = 1/3*": [-56, 13, 56, 61, 76, 80, 84, 94, 97, 104, 111, 119, 124, 132, 139, 154, 163, 164, 166, 180, 187, 190, 198, 199, 210, 229, 240, 248, 264, 266, 274, 280, 283, 294, 299, 318, 319, 334, 339, 350, 360, 372, 393, 404, 405, 428, 435, 443, 464, 467, 508, 512, 541, 543, 554, 591, 649], "ζ = 1/2": [-55, 7, 57, 69, 72, 82, 90, 90, 104, 108, 111, 117, 120, 134, 141, 144, 160, 162, 169, 174, 183, 189, 194, 200, 207, 232, 248, 253, 257, 271, 273, 278, 280, 294, 307, 309, 310, 336, 346, 350, 352, 378, 390, 396, 405, 434, 441, 443, 466, 469, 508, 519, 532, 549, 550, 594, 646]}, "(0, 0, ζ)": {"ζ = 0": [-65, -65, 0, 0, 0, 79, 79, 87, 93, 93, 103, 126, 131, 131, 156, 167, 167, 169, 169, 171, 191, 201, 208, 208, 214, 214, 264, 264, 268, 268, 273, 285, 292, 299, 299, 315, 315, 335, 335, 362, 362, 373, 380, 389, 407, 442, 442, 453, 456, 456, 487, 527, 527, 543, 556, 556, 649], "ζ = 1/8*": [-65, -65, 10, 10, 23, 80, 80, 85, 92, 92, 103, 126, 130, 130, 157, 164, 164, 170, 172, 172, 190, 202, 207, 207, 214, 214, 263, 263, 269, 269, 272, 283, 294, 297, 297, 316, 316, 334, 334, 364, 364, 371, 379, 389, 407, 441, 441, 452, 458, 458, 487, 527, 527, 542, 556, 556, 648], "ζ = 3/4*": [30, 30, 32, 63, 63, 83, 83, 83, 96, 96, 122, 122, 126, 139, 142, 152, 152, 162, 167, 167, 187, 191, 191, 205, 225, 225, 256, 259, 259, 265, 265, 273, 290, 290, 298, 315, 315, 344, 349, 354, 354, 376, 376, 392, 407, 438, 438, 450, 469, 469, 505, 516, 539, 539, 565, 565, 644], "ζ = 3/2": [-22, 50, 50, 73, 73, 79, 79, 93, 105, 111, 111, 117, 125, 125, 140, 140, 151, 151, 165, 175, 189, 191, 204, 204, 207, 207, 251, 251, 256, 256, 267, 281, 291, 306, 306, 308, 308, 342, 363, 363, 365, 367, 367, 389, 396, 437, 437, 457, 468, 468, 469, 530, 557, 557, 573, 573, 644]}}, "density_of_states": {"bin_width_cm-1": 40, "percent_of_modes": [2, 7, 10, 9, 11, 6, 9, 9, 7, 6, 5, 6, 2, 6, 2, 0, 2], "percent_imaginary": 1.9}, "mean_frequency_cm-1": null, "zero_point_energy_meV_per_atom": null, "vibrational_entropy_J_per_K_mol_atoms": null, "isochoric_heat_capacity_J_per_K_mol_atoms": null}, "ground_state": {"method": "r²SCAN", "program": "our DFT code", "energy_above_hull_meV_per_atom": 136, "magnetic_order": "none"}, "notes_on_the_results": {"notes": ["There are imaginary modes at 4 of the 4 wavevectors that were calculated. The lowest calculated mode is 78i cm⁻¹ at q = (1/2, 0, 1/2). It has 59% of its kinetic energy on La and 33% on O, and moves the atoms mostly perpendicular to c. O moves furthest. So the crystal would distort at 0 K, unless zero-point motion prevents it. Heat can make such a structure stable, which harmonic phonons can't show.", "The optical frequencies at Γ are without the shift of the longitudinal modes, which takes none above the highest.", "The sums over the modes don't count as values, since they need every mode to be real. With every imaginary mode, which is 1.9% of all, taken as a real one of the same size, the sums over the zone give a mean frequency of 273 cm⁻¹, a zero-point energy of 50.7 meV per atom, and at 298 K an entropy of 25.7 and a heat capacity of 21.0 J/(K·mol of atoms). The lowest gap in the spectrum runs from 594 to 644 cm⁻¹."]}, "run_times": {"this_property": ["Our DFT code, r²SCAN single point (19 atoms, 128 k-points): 31 s on 4 vCPUs (AMD EPYC).", "Our DFT code, r²SCAN single point, 91 runs: from 17 s (19 atoms, 128 k-points) to 52 s (38 atoms, 4×4×4 k-mesh) on 16 vCPUs (AMD EPYC), summing to 56 min.", "Our DFT code, r²SCAN DFPT permittivity and Born charges with their ground state (19 atoms, 100 k-points, further k-points of its own for the field's response): 28 s on 16 vCPUs (AMD EPYC).", "phonopy, phonon spectrum and thermal properties from given force constants (19 atoms): 4 s on 4 vCPUs (AMD EPYC).", "phonopy, phonon density of states from given force constants (19 atoms): 3 s on 4 vCPUs (AMD EPYC).", "phonopy, phonon dispersion from given force constants (19 atoms): 2 s on 4 vCPUs (AMD EPYC).", "Together these used 15 vCPU-hours."]}}